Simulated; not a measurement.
{"material": "P6/mmm YSi₂(10-10) on I4/mmm Bi₂O₂Se(103)", "family": "metals on semiconductors and insulators", "design": {"substrate": "Bi2O2Se", "film": "YSi2 P6/mmm", "fit": 1}, "method": "One abrupt interface between two stoichiometric slabs in vacuum, at 0 K, with the film strained to the substrate. Indices are on the axes of each space group's standard setting. Each crystal was relaxed beforehand in r²SCAN+rVV10 in VASP. The learned potential PET-MAD ranked its faces and endings, and with D3 chose the arrangement, and but for magnetic metals and some other magnets set the film's thinning and inner displacements and each slab's far face, which DFT holds as they are. r²SCAN+rVV10 in our DFT code (PAW, 480 eV, dipole correction) relaxed up to 6 Å on each side of the interface, and the same atoms of each slab alone, for up to three pairs of endings. The values are those of the pair with the highest work of separation less the cost of its two cuts, which is the potential's less what the bare slabs gain in DFT. Band edges are those of the unstrained bulk crystals in HSE06, plus any spin–orbit shift, lined up by the atoms' potentials in each slab's middle, and followed to the interface along any field there. The spin–orbit shifts of Bi₂O₂Se are HSE06's own, on that build. They're how far the whole zone's edges move, against the mean potential, when the coupling is turned on.", "check_against_measurements": {"summary": "The barriers were compared with published measurements on 249 pairs, whatever face was measured and with a pair's two barriers related by its measured gap, and were 0.45 eV off for electrons and 0.53 for holes (root mean square), with the largest misses on wide gaps. Their differences between two substrates under one metal beat predicting none, though for electrons only narrowly without the gaps of over 5 eV, but those between two metals on one substrate didn't: they were 0.44 eV off against 0.38, though 70% of those measured at 0.2 eV or more had the right sign. The works were compared with those of 62 pairs, mostly from liquid drops on ceramics or glass and then raised by 28% (the median by which the solid metals' calculated surface energies exceed their liquids' measured surface tensions), and were 0.76 J/m² too high on average, most of all on nitrides, SiC and diamond, and their differences were worse than predicting none (1.04 against 0.54 J/m²). The dipole is unchecked. Where two metals' barriers were calculated to differ by 0.65 eV or more, the measured difference was typically a third of that, so a ranking of metals is the calculation's, and may not hold in real contacts. The 25 electron barriers that were calculated at 0.6 eV or less, with 1.5 eV or more for holes, were 0.5 eV too low on average. About a fifth of the library was added after this comparison: most of its magnets, ordered alloys and semimetals, every crystal of over 24 atoms, and those with Pr, Nd or a noble gas. Eleven electron barriers with those metals, seven of them Cr's, were then 0.77 eV off, or 0.43 without Cr on BN, which was 2.2 eV too low. Three more were stopped unfinished.", "properties": {"electron barrier": {"bar": "missed, with an error in a change of substrate of 0.63 eV, against a bar of 0.40 and 1.31 for predicting no change", "least_change_taken_as_resolved": "0.65 eV"}, "hole barrier": {"bar": "missed, with an error in a change of substrate of 0.80 eV, against a bar of 0.40 and 1.71 for predicting no change", "least_change_taken_as_resolved": "0.8 eV"}}, "failed": {"a barrier's change between two metals on one substrate": "an error of 0.44 eV, against a bar of 0.40 and 0.38 for predicting no change", "work of separation": "an error in a change of 1.04 J/m², against a bar of 0.45 and 0.54 for predicting no change"}}, "known_limit": "Against measurements of liquid metals on crystals with a gap, this method's works of separation did worse than predicting no change. They are those of ideal, clean faces, and can be many times the measured ones, above all on diamond, SiC and nitrides. Our DFT code often warns that a k-mesh, which is shifted off Γ, lacks the crystal's symmetry. For 107 bulk crystals with that warning, the HSE06 gaps were within 0.1 eV of VASP's. Its effect on the slabs is untested.", "warnings": ["Nothing tests how far the two crystals would react in time, or whether this interface could be grown. Other faces, endings or oxygen contents can give very different values."], "caution": "Some of these results are doubtful; see the notes after them.", "substrate": {"formula": "Bi2O2Se", "space_group": "I4/mmm", "lattice_lengths_A": [3.884, 3.884, 12.224], "face": "(103)", "cells_in_the_ending": 1, "outer_planes_before_relaxing": "O, BiSe at 0.6 Å, Bi at 0.9 Å, O at 1.4 Å", "on_the_relaxed_bare_face": "each element's outermost atom lies at a depth of 0.0 Å for O, 0.6 Å for Bi and 0.8 Å for Se", "hse06_gap_eV": 0.86, "r2scan_rvv10_gap_without_spin_orbit_coupling_eV": 0.85, "spin_orbit_coupling_included": true, "bare_ionisation_energy_eV": 5.48, "bare_electron_affinity_eV": 4.62}, "film": {"formula": "YSi2", "space_group": "P6/mmm", "lattice_lengths_A": [4.067, 4.067, 3.975], "face": "(10-10)", "cells_in_the_ending": 1, "outer_planes_before_relaxing": "Si, Y at 1.2 Å, Si at 2.3 Å", "on_the_relaxed_bare_face": "each element's outermost atom lies at a depth of 0.0 Å for Si and 1.1 Å for Y", "note": "The lattice lengths are the unstrained crystal's, and the bare levels the strained film's.", "bare_work_function_eV": 4.59}, "fit": "4 cells of YSi₂(10-10) on 2 of Bi₂O₂Se(103), with [0001] along [010], in 65.6 Å² and 128 atoms; the film is strained by +3.8% and −2.3% in the plane and −1.5% along its normal", "values": {"electron_barrier_eV": -0.09, "hole_barrier_eV": 0.95, "work_of_separation_J_per_m2": 1.21, "shortest_distance_across_A": 1.65, "interface_dipole_eV": 0.06}, "standard_errors": {"electron_barrier_eV": 0.09, "hole_barrier_eV": 0.09, "interface_dipole_eV": 0.09}, "definitions": {"electron_barrier_eV": "The substrate's conduction edge less the Fermi level.", "hole_barrier_eV": "The Fermi level less the substrate's valence edge.", "work_of_separation_J_per_m2": "The energy to part the interface into two relaxed slabs, with the film still strained.", "shortest_distance_across_A": "The shortest distance between an atom of the substrate and one of the film.", "interface_dipole_eV": "How far joining raises the film's levels against the substrate's, from where a common vacuum level puts them.", "standard_errors": "Rough allowances for tied endings, a field in a slab, charge in r²SCAN's bands or a semimetal's gap on the k-mesh. They aren't statistical, and leave out the method's own error."}, "search": ["the learned potential PET-MAD, with D3's dispersion, relaxed 32 placings, and has a work of separation of 1.22 J/m² for this one", "Bi₂O₂Se ends, before relaxing and in one cell of its face, in O, BiSe at 0.6 Å, Bi at 0.9 Å, O at 1.4 Å", "YSi₂ ends, before relaxing and in one cell of its face, in Si, Y at 1.2 Å, Si at 2.3 Å"], "other_endings": [], "bonding": "shortest distance across 1.65 Å (Si–O, the film's atom first); contacts within 1.17 times their covalent radii and 0.7 Å of both atoms' shortest: Si–O 3.0 per nm² at 1.65 Å, Y–O 3.0 per nm² at 2.15 Å", "structure": {"cell_A": [[3.884, 0.0, 0.0], [0.0, 16.889, 0.0], [0.0, 0.0, 50.4]], "symbols": "O Bi Se Bi O O Bi Se Bi O O Bi Se Bi O O Bi Se Bi O O Bi Se Bi O O Bi Se Bi O O Bi Se Bi O O Bi Se Bi O O Bi Se Bi O O Bi Se Bi O O Bi Se Bi O O Bi Se Bi O O Bi Se Bi O O Bi Se Bi O O Bi Se Bi O O Bi Se Bi O Si Y Si Si Y Si Si Y Si Si Y Si Si Y Si Si Y Si Si Y Si Si Y Si Si Y Si Si Y Si Si Y Si Si Y Si Si Y Si Si Y Si Si Y Si Si Y Si", "substrate_atoms": 80, "positions_from_the_learned_potential_A": [[1.91, 6.69, 7.32], [1.92, 4.45, 7.85], [3.87, 1.99, 8.12], [3.8, 7.52, 8.16], [3.86, 5.38, 8.66], [1.93, 4.14, 10.05], [1.94, 1.85, 10.45], [1.97, 7.63, 10.68], [3.87, 4.98, 11.0], [3.88, 2.8, 11.47], [1.94, 1.41, 12.83], [3.88, 7.6, 13.37], [1.94, 4.96, 13.53], [3.88, 2.32, 13.7], [3.88, 0.07, 14.24], [3.88, 7.17, 15.64], [3.88, 4.92, 16.18], [1.94, 2.28, 16.35], [1.94, 8.08, 16.51], [1.94, 5.83, 17.05], [3.88, 4.49, 18.45], [3.88, 2.24, 18.99], [3.88, 8.04, 19.16], [1.94, 5.4, 19.32], [1.94, 3.15, 19.86], [3.88, 1.81, 21.27], [1.94, 8.0, 21.8], [3.88, 5.36, 21.97], [1.94, 2.72, 22.14], [1.94, 0.47, 22.67], [1.91, 7.56, 24.06], [1.88, 5.34, 24.65], [0.01, 2.62, 24.66], [1.96, 0.16, 24.91], [3.84, 6.24, 25.49], [1.86, 4.87, 27.04], [1.76, 2.65, 27.57], [0.06, 16.77, 27.53], [3.84, 6.14, 27.71], [3.55, 4.62, 29.74], [3.86, 15.13, 7.32], [3.86, 12.89, 7.85], [1.93, 10.44, 8.12], [1.86, 15.97, 8.16], [1.92, 13.82, 8.66], [3.88, 12.58, 10.05], [3.88, 10.29, 10.45], [0.03, 16.08, 10.68], [1.93, 13.43, 11.0], [1.93, 11.24, 11.47], [3.88, 9.85, 12.83], [1.94, 16.04, 13.37], [3.88, 13.4, 13.53], [1.94, 10.76, 13.7], [1.94, 8.51, 14.24], [1.94, 15.61, 15.64], [1.94, 13.36, 16.18], [3.88, 10.72, 16.35], [3.88, 16.53, 16.51], [3.88, 14.27, 17.05], [1.94, 12.93, 18.45], [1.94, 10.68, 18.99], [1.94, 16.49, 19.16], [3.88, 13.85, 19.32], [3.88, 11.59, 19.86], [1.94, 10.25, 21.27], [3.88, 16.44, 21.8], [1.94, 13.81, 21.97], [3.88, 11.17, 22.14], [3.88, 8.91, 22.67], [0.02, 16.0, 24.07], [0.06, 13.79, 24.66], [1.92, 11.07, 24.67], [3.87, 8.61, 24.91], [1.99, 14.68, 25.5], [0.08, 13.31, 27.04], [0.2, 11.09, 27.59], [1.86, 8.33, 27.53], [1.99, 14.58, 27.72], [2.34, 13.06, 29.76], [1.02, 1.35, 43.08], [2.96, 3.46, 42.01], [1.02, 5.57, 40.8], [1.02, 3.46, 39.65], [2.96, 5.57, 38.45], [1.02, 3.46, 37.32], [1.02, 1.35, 36.2], [2.96, 3.44, 35.01], [1.05, 5.47, 33.86], [1.0, 3.41, 32.59], [3.03, 5.65, 31.56], [3.78, 3.01, 29.52], [1.02, 14.01, 43.08], [2.96, 16.13, 42.01], [1.02, 1.35, 40.8], [1.02, 16.12, 39.65], [2.96, 1.35, 38.45], [1.02, 16.13, 37.32], [1.02, 14.02, 36.2], [2.94, 16.12, 35.09], [0.97, 1.37, 33.87], [0.97, 16.08, 32.82], [2.86, 1.21, 31.6], [0.89, 16.16, 30.5], [1.02, 9.79, 43.08], [2.96, 11.9, 42.01], [1.02, 14.01, 40.8], [1.02, 11.9, 39.65], [2.96, 14.02, 38.45], [1.02, 11.91, 37.32], [1.02, 9.79, 36.2], [2.96, 11.88, 35.0], [1.0, 13.91, 33.86], [1.04, 11.85, 32.58], [2.9, 14.09, 31.56], [2.06, 11.45, 29.55], [1.02, 5.57, 43.08], [2.96, 7.68, 42.01], [1.02, 9.79, 40.8], [1.02, 7.68, 39.65], [2.96, 9.79, 38.45], [1.02, 7.68, 37.32], [1.02, 5.57, 36.2], [2.98, 7.67, 35.08], [1.07, 9.81, 33.86], [1.08, 7.64, 32.81], [3.07, 9.66, 31.59], [1.14, 7.72, 30.48]], "relaxed_positions_A": [[1.91, 6.69, 7.32], [1.92, 4.45, 7.85], [3.87, 1.99, 8.12], [3.8, 7.52, 8.16], [3.86, 5.38, 8.66], [1.93, 4.14, 10.05], [1.94, 1.85, 10.45], [1.97, 7.63, 10.68], [3.87, 4.98, 11.0], [3.88, 2.8, 11.47], [1.94, 1.41, 12.83], [3.88, 7.6, 13.37], [1.94, 4.96, 13.53], [3.88, 2.32, 13.7], [3.88, 0.07, 14.24], [3.88, 7.17, 15.64], [3.88, 4.92, 16.18], [1.94, 2.28, 16.35], [1.94, 8.08, 16.51], [1.94, 5.83, 17.05], [3.88, 4.49, 18.45], [3.88, 2.24, 18.99], [3.88, 8.04, 19.16], [1.94, 5.4, 19.32], [1.94, 3.15, 19.86], [3.88, 1.81, 21.27], [1.94, 8.0, 21.8], [3.88, 5.36, 21.97], [1.94, 2.72, 22.14], [1.94, 0.47, 22.67], [1.89, 7.57, 24.07], [1.85, 5.37, 24.68], [0.04, 2.64, 24.7], [1.98, 0.15, 24.91], [3.81, 6.26, 25.51], [1.79, 4.9, 27.04], [1.57, 2.66, 27.52], [0.14, 16.79, 27.53], [3.84, 6.16, 27.74], [3.4, 4.59, 29.73], [3.86, 15.13, 7.32], [3.86, 12.89, 7.85], [1.93, 10.44, 8.12], [1.86, 15.97, 8.16], [1.92, 13.82, 8.66], [3.88, 12.58, 10.05], [3.88, 10.29, 10.45], [0.03, 16.08, 10.68], [1.93, 13.43, 11.0], [1.93, 11.24, 11.47], [3.88, 9.85, 12.83], [1.94, 16.04, 13.37], [3.88, 13.4, 13.53], [1.94, 10.76, 13.7], [1.94, 8.51, 14.24], [1.94, 15.61, 15.64], [1.94, 13.36, 16.18], [3.88, 10.72, 16.35], [3.88, 16.53, 16.51], [3.88, 14.27, 17.05], [1.94, 12.93, 18.45], [1.94, 10.68, 18.99], [1.94, 16.49, 19.16], [3.88, 13.85, 19.32], [3.88, 11.59, 19.86], [1.94, 10.25, 21.27], [3.88, 16.44, 21.8], [1.94, 13.81, 21.97], [3.88, 11.17, 22.14], [3.88, 8.91, 22.67], [0.05, 16.01, 24.07], [0.1, 13.81, 24.68], [1.91, 11.09, 24.7], [3.85, 8.6, 24.91], [2.02, 14.7, 25.51], [0.16, 13.35, 27.04], [0.38, 11.1, 27.54], [1.8, 8.35, 27.53], [2.0, 14.6, 27.74], [2.47, 13.03, 29.74], [1.02, 1.3, 43.12], [2.96, 3.41, 42.06], [1.02, 5.52, 40.84], [1.02, 3.41, 39.69], [2.96, 5.52, 38.49], [1.02, 3.41, 37.36], [1.02, 1.3, 36.24], [2.96, 3.41, 35.08], [1.04, 5.45, 33.91], [1.02, 3.4, 32.65], [3.02, 5.61, 31.59], [3.61, 2.98, 29.47], [1.02, 13.96, 43.12], [2.96, 16.08, 42.06], [1.02, 1.3, 40.84], [1.02, 16.07, 39.69], [2.96, 1.3, 38.49], [1.02, 16.08, 37.36], [1.02, 13.97, 36.24], [2.95, 16.06, 35.13], [0.99, 1.34, 33.91], [0.97, 16.05, 32.87], [2.88, 1.18, 31.68], [0.93, 16.12, 30.56], [1.02, 9.74, 43.12], [2.96, 11.86, 42.06], [1.02, 13.96, 40.84], [1.02, 11.85, 39.69], [2.96, 13.97, 38.49], [1.02, 11.86, 37.36], [1.02, 9.74, 36.24], [2.96, 11.85, 35.08], [0.99, 13.89, 33.91], [1.02, 11.84, 32.65], [2.89, 14.05, 31.59], [2.23, 11.42, 29.49], [1.02, 5.52, 43.12], [2.96, 7.63, 42.06], [1.02, 9.74, 40.84], [1.02, 7.63, 39.69], [2.96, 9.74, 38.49], [1.02, 7.63, 37.36], [1.02, 5.52, 36.24], [2.97, 7.62, 35.13], [1.05, 9.78, 33.91], [1.06, 7.6, 32.86], [3.04, 9.62, 31.67], [1.11, 7.67, 30.55]], "largest_force_eV_per_A": 0.055}, "notes_on_the_results": {"warnings": ["A negative barrier's size isn't reliable, since the edges were corrected after the charge had settled, and the k-mesh misses the band's extremum. It means that there is little or no barrier, and that the other is about the gap.", "The joined cell has rearranged, moving an atom of O in Bi₂O₂Se by 1.9 Å and an atom of Si in YSi₂ by 1.7 Å, and another search could end elsewhere.", "The crystals have begun to react or mix, and the values include that. These atoms have lost at least half of their shortest bonds to their own crystal, and are bonded to the other: 2 Bi of Bi₂O₂Se (from O to Si), 2 O of Bi₂O₂Se (from Bi to Si) and 2 Si of YSi₂ (from Si to O).", "The comparison with measurements had no search of the whole zone, and took every spin–orbit shift from r²SCAN, so it doesn't test how the edges of Bi₂O₂Se are found here."]}, "run_times": ["structure search with the learned potential PET-MAD and D3 (128 atoms): 294 s on 16 vCPUs (AMD EPYC).", "r²SCAN+rVV10 potentials and edges of a bulk crystal in our DFT code (5 atoms): 5 s on 16 vCPUs (AMD EPYC).", "HSE06 band edges of a bulk crystal in our DFT code (5 atoms): 6 s on 16 vCPUs (AMD EPYC).", "r²SCAN+rVV10 relaxation of a slab in our DFT code, 3 runs (48 to 128 atoms): 44 to 328 s each on 16 vCPUs (AMD EPYC, Intel Xeon).", "r²SCAN+rVV10 single point of a slab in our DFT code, 3 runs (48 to 128 atoms): 18 to 239 s each on 16 vCPUs (AMD EPYC).", "HSE06 band edges of Bi₂O₂Se, at listed points and over the zone, in our DFT code (5 atoms): 14 s on 16 vCPUs (AMD EPYC).", "HSE06 band edges of Bi₂O₂Se over the zone, without and with spin–orbit coupling, each started from r²SCAN, in our DFT code (5 atoms): 34 s on 16 vCPUs (Intel Xeon)."]}